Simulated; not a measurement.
{"material": "R-3c RhF₃(0001) on P6₃/mmc BN(0001)", "family": "junctions of semiconductors and insulators", "design": {"substrate": "BN", "film": "RhF3", "fit": 1}, "method": "One abrupt interface between two stoichiometric slabs in vacuum, at 0 K, with the film strained to the substrate. Indices are on the axes of each space group's standard setting. Each crystal was relaxed beforehand in r²SCAN+rVV10 in VASP. The learned potential PET-MAD ranked its faces and endings, and with D3 chose the arrangement, and but for magnetic metals and some other magnets set the film's thinning and inner displacements and each slab's far face, which DFT holds as they are. r²SCAN+rVV10 in our DFT code (PAW, 480 eV, dipole correction) relaxed up to 6 Å on each side of the interface, and the same atoms of each slab alone, for up to three pairs of endings. The values are those of the pair with the highest work of separation less the cost of its two cuts, which is the potential's less what the bare slabs gain in DFT. Band edges are those of the unstrained bulk crystals in HSE06, plus any spin–orbit shift from r²SCAN in VASP, lined up by the atoms' potentials in each slab's middle, and followed to the interface along any field there.", "check_against_measurements": {"summary": "The valence offsets were compared with published measurements on 103 pairs, whatever face was measured, and the conduction offsets on 40, many of them derived from measured gaps. They were 0.91 and 0.93 eV off (root mean square). Half of the valence offsets were within 0.38 eV, but 19 missed by over 1 eV, and the worst by 3.9 eV. Sorted afterwards, those with a face that is said to be made neutral by a partly filled plane, or with a warning of a field, did no better than predicting no change, and those with a gap of over 6 eV were about 1.2 eV off. The work and the dipole are unchecked. About a fifth of the library was added after this comparison: most of its magnets, ordered alloys and semimetals, every crystal of over 24 atoms, and those with Pr, Nd or a noble gas.", "properties": {"valence offset": {"bar": "missed, with a mean error in a change of 0.92 eV, against a bar of 0.35 and 1.76 for predicting no change", "least_change_taken_as_resolved": "0.95 eV"}, "conduction offset": {"bar": "missed, with a mean error in a change of 0.70 eV, against a bar of 0.35 and 1.42 for predicting no change", "least_change_taken_as_resolved": "0.95 eV"}}}, "known_limit": "Our DFT code often warns that a k-mesh, which is shifted off Γ, lacks the crystal's symmetry. For 107 bulk crystals with that warning, the HSE06 gaps were within 0.1 eV of VASP's. Its effect on the slabs is untested.", "warnings": ["Nothing tests how far the two crystals would react in time, or whether this interface could be grown. Other faces, endings or oxygen contents can give very different values."], "caution": "Some of these results are doubtful; see the notes after them.", "substrate": {"formula": "BN", "space_group": "P6_3/mmc", "lattice_lengths_A": [2.502, 2.502, 6.471], "face": "(0001)", "cells_in_the_ending": 1, "outer_planes_before_relaxing": "BN, BN at 3.2 Å", "on_the_relaxed_bare_face": "each element's outermost atom lies at a depth of 0.0 Å for B and 0.0 Å for N", "hse06_gap_eV": 5.52, "r2scan_rvv10_gap_without_spin_orbit_coupling_eV": 4.72, "spin_orbit_coupling_included": false, "bare_ionisation_energy_eV": 6.59, "bare_electron_affinity_eV": 1.07}, "film": {"formula": "RhF3", "space_group": "R-3c", "lattice_lengths_A": [4.837, 4.837, 13.542], "face": "(0001)", "cells_in_the_ending": 2, "outer_planes_before_relaxing": "Rh, F₆ at 1.1 Å, Rh₂ at 2.3 Å", "on_the_relaxed_bare_face": "each element's outermost atom lies at a depth of 0.0 Å for F and 0.2 Å for Rh", "note": "The lattice lengths are the unstrained crystal's, and the bare levels the strained film's.", "hse06_gap_eV": 3.2, "r2scan_rvv10_gap_without_spin_orbit_coupling_eV": 1.43, "spin_orbit_coupling_included": true, "bare_ionisation_energy_eV": 8.79, "bare_electron_affinity_eV": 5.59}, "fit": "2 cells of RhF₃(0001) on 8 of BN(0001), with [11-20] along [11-20], in 43.4 Å² and 176 atoms; the film is strained by +3.5% and +3.5% in the plane and −3.1% along its normal", "values": {"valence_offset_eV": 1.28, "conduction_offset_eV": -1.04, "work_of_separation_J_per_m2": 0.45, "shortest_distance_across_A": 2.2, "interface_dipole_eV": 3.48, "alignment": "straddling (type I), with the lower conduction edge in RhF₃ and the higher valence edge in RhF₃"}, "standard_errors": {}, "definitions": {"valence_offset_eV": "The film's valence edge less the substrate's.", "conduction_offset_eV": "The film's conduction edge less the substrate's.", "work_of_separation_J_per_m2": "The energy to part the interface into two relaxed slabs, with the film still strained.", "shortest_distance_across_A": "The shortest distance between an atom of the substrate and one of the film.", "interface_dipole_eV": "How far joining raises the film's levels against the substrate's, from where a common vacuum level puts them."}, "search": ["the learned potential PET-MAD, with D3's dispersion, relaxed 32 placings, and has a work of separation of 0.56 J/m² for this one", "BN ends, before relaxing and in one cell of its face, in BN, BN at 3.2 Å", "RhF₃(0001) is made neutral by a partly filled outer plane, and ends, before relaxing and in 2 cells of its face, in Rh, F₆ at 1.1 Å, Rh₂ at 2.3 Å"], "other_endings": [], "bonding": "shortest distance across 2.20 Å (Rh–N, the film's atom first); contacts within 1.17 times their covalent radii and 0.7 Å of both atoms' shortest: Rh–N 6.9 per nm² at 2.20–2.31 Å, Rh–B 6.9 per nm² at 2.30–2.34 Å", "structure": {"cell_A": [[5.005, 0.0, 0.0], [0.0, 8.668, 0.0], [0.0, 0.0, 53.76]], "symbols": "B N B N B N B N B N B N B N B N B N B N B N B N B N B N B N B N B N B N B N B N B N B N B N B N B N B N B N B N B N B N B N B N B N B N B N B N B N B N B N B N B N B N B N B N B N B N B N B N Rh F F F F F F Rh Rh F F F F F F Rh Rh F F F F F F Rh Rh F F F F F F Rh Rh F F F F F F Rh Rh F F F F F F Rh Rh F F F F F F Rh Rh F F F F F F Rh Rh F F F F F F Rh Rh F F F F F F Rh", "substrate_atoms": 96, "positions_from_the_learned_potential_A": [[0.02, 1.44, 7.15], [1.27, 0.72, 7.15], [1.24, 0.71, 10.48], [4.99, 1.44, 10.48], [0.0, 1.44, 13.84], [1.25, 0.72, 13.84], [1.25, 0.72, 17.08], [0.0, 1.44, 17.08], [4.97, 1.46, 20.45], [1.22, 0.73, 20.45], [1.16, 0.79, 23.86], [4.92, 1.48, 23.85], [2.52, 1.44, 7.15], [3.77, 0.72, 7.15], [3.74, 0.71, 10.48], [2.49, 1.44, 10.48], [2.5, 1.44, 13.84], [3.75, 0.72, 13.84], [3.75, 0.72, 17.08], [2.5, 1.44, 17.08], [2.47, 1.46, 20.45], [3.72, 0.74, 20.44], [3.66, 0.76, 23.85], [2.41, 1.48, 23.86], [1.27, 3.61, 7.15], [2.52, 2.89, 7.15], [2.49, 2.88, 10.48], [1.24, 3.6, 10.48], [1.25, 3.61, 13.84], [2.5, 2.89, 13.84], [2.5, 2.89, 17.08], [1.25, 3.61, 17.08], [1.22, 3.62, 20.45], [2.47, 2.9, 20.45], [2.42, 2.92, 23.88], [1.17, 3.64, 23.8], [0.02, 5.78, 7.15], [1.27, 5.06, 7.15], [1.24, 5.05, 10.48], [4.99, 5.77, 10.48], [0.0, 5.78, 13.84], [1.25, 5.06, 13.84], [1.25, 5.06, 17.08], [0.0, 5.78, 17.08], [4.97, 5.79, 20.42], [1.22, 5.07, 20.43], [1.19, 5.06, 23.73], [4.94, 5.81, 23.74], [3.77, 3.61, 7.15], [0.02, 2.89, 7.15], [5.0, 2.88, 10.48], [3.74, 3.6, 10.48], [3.75, 3.61, 13.84], [5.0, 2.89, 13.84], [5.0, 2.89, 17.08], [3.75, 3.61, 17.08], [3.72, 3.62, 20.45], [4.97, 2.9, 20.45], [4.92, 2.92, 23.89], [3.67, 3.64, 23.81], [2.52, 5.78, 7.15], [3.77, 5.06, 7.15], [3.74, 5.05, 10.48], [2.49, 5.77, 10.48], [2.5, 5.78, 13.84], [3.75, 5.06, 13.84], [3.75, 5.06, 17.08], [2.5, 5.78, 17.08], [2.47, 5.79, 20.43], [3.72, 5.07, 20.43], [3.67, 5.06, 23.77], [2.44, 5.8, 23.61], [1.27, 7.95, 7.15], [2.52, 7.22, 7.15], [2.49, 7.21, 10.48], [1.24, 7.94, 10.48], [1.25, 7.95, 13.84], [2.5, 7.22, 13.84], [2.5, 7.22, 17.08], [1.25, 7.95, 17.08], [1.22, 7.96, 20.43], [2.47, 7.24, 20.42], [2.43, 7.25, 23.69], [1.15, 7.98, 23.74], [3.77, 7.95, 7.15], [0.02, 7.22, 7.15], [5.0, 7.21, 10.48], [3.74, 7.94, 10.48], [3.75, 7.95, 13.84], [5.0, 7.22, 13.84], [5.0, 7.22, 17.08], [3.75, 7.95, 17.08], [3.72, 7.96, 20.43], [4.97, 7.24, 20.42], [4.88, 7.28, 23.69], [3.65, 7.99, 23.67], [1.11, 4.3, 46.43], [0.0, 7.95, 46.19], [2.0, 6.11, 46.61], [4.5, 5.47, 46.27], [2.81, 3.44, 46.55], [0.15, 2.53, 46.28], [2.95, 0.84, 46.28], [0.71, 6.61, 45.17], [3.54, 2.23, 45.21], [1.78, 5.19, 44.03], [4.2, 6.7, 43.94], [1.71, 8.01, 44.15], [4.28, 0.85, 44.0], [1.83, 2.19, 44.13], [4.26, 3.74, 44.05], [3.43, 5.17, 42.95], [0.96, 0.8, 42.99], [2.6, 0.81, 41.87], [0.09, 8.07, 41.88], [2.65, 6.6, 41.87], [0.1, 5.14, 41.87], [2.6, 3.74, 41.88], [0.14, 2.26, 41.87], [3.45, 8.05, 40.78], [0.95, 3.72, 40.78], [4.29, 6.62, 39.68], [1.81, 8.02, 39.68], [4.25, 0.83, 39.69], [1.79, 2.29, 39.68], [4.31, 3.69, 39.68], [1.75, 5.17, 39.69], [0.95, 6.6, 38.6], [3.45, 2.27, 38.6], [0.1, 2.25, 37.5], [2.6, 0.85, 37.5], [0.14, 8.04, 37.49], [2.6, 6.59, 37.5], [0.09, 5.18, 37.5], [2.65, 3.71, 37.49], [0.95, 0.83, 36.41], [3.45, 5.16, 36.41], [1.79, 8.07, 35.31], [4.31, 0.8, 35.31], [1.75, 2.28, 35.32], [4.29, 3.73, 35.31], [1.81, 5.14, 35.31], [4.25, 6.61, 35.32], [3.45, 8.05, 34.22], [0.95, 3.72, 34.22], [2.6, 3.7, 33.12], [0.09, 2.3, 33.13], [2.65, 0.82, 33.12], [0.1, 8.03, 33.12], [2.6, 6.63, 33.13], [0.14, 5.15, 33.12], [3.45, 2.27, 32.03], [0.95, 6.6, 32.03], [4.31, 0.87, 30.92], [1.8, 2.25, 30.94], [4.26, 3.69, 30.93], [1.78, 5.17, 30.96], [4.3, 6.57, 30.95], [1.74, 8.08, 30.96], [0.97, 0.84, 29.82], [3.44, 5.14, 29.87], [0.06, 5.11, 28.78], [2.59, 3.74, 28.79], [0.18, 2.22, 28.64], [2.63, 0.83, 28.74], [0.13, 8.08, 28.74], [2.63, 6.62, 28.85], [0.95, 3.72, 27.61], [3.47, 8.04, 27.68], [1.83, 2.55, 26.44], [4.51, 3.72, 26.4], [1.69, 5.23, 26.64], [4.24, 6.64, 26.58], [1.82, 8.05, 26.62], [4.16, 0.59, 26.4], [0.98, 6.7, 25.45]], "relaxed_positions_A": [[0.02, 1.44, 7.15], [1.27, 0.72, 7.15], [1.24, 0.71, 10.48], [4.99, 1.44, 10.48], [0.0, 1.44, 13.84], [1.25, 0.72, 13.84], [1.25, 0.72, 17.08], [0.0, 1.44, 17.08], [4.91, 1.47, 20.38], [1.16, 0.74, 20.38], [1.06, 0.81, 23.75], [4.82, 1.5, 23.74], [2.52, 1.44, 7.15], [3.77, 0.72, 7.15], [3.74, 0.71, 10.48], [2.49, 1.44, 10.48], [2.5, 1.44, 13.84], [3.75, 0.72, 13.84], [3.75, 0.72, 17.08], [2.5, 1.44, 17.08], [2.41, 1.47, 20.38], [3.66, 0.74, 20.37], [3.56, 0.79, 23.74], [2.32, 1.5, 23.74], [1.27, 3.61, 7.15], [2.52, 2.89, 7.15], [2.49, 2.88, 10.48], [1.24, 3.6, 10.48], [1.25, 3.61, 13.84], [2.5, 2.89, 13.84], [2.5, 2.89, 17.08], [1.25, 3.61, 17.08], [1.16, 3.63, 20.38], [2.41, 2.91, 20.38], [2.31, 2.94, 23.8], [1.06, 3.65, 23.68], [0.02, 5.78, 7.15], [1.27, 5.06, 7.15], [1.24, 5.05, 10.48], [4.99, 5.77, 10.48], [0.0, 5.78, 13.84], [1.25, 5.06, 13.84], [1.25, 5.06, 17.08], [0.0, 5.78, 17.08], [4.91, 5.8, 20.37], [1.16, 5.08, 20.38], [1.08, 5.06, 23.6], [4.83, 5.82, 23.62], [3.77, 3.61, 7.15], [0.02, 2.89, 7.15], [5.0, 2.88, 10.48], [3.74, 3.6, 10.48], [3.75, 3.61, 13.84], [5.0, 2.89, 13.84], [5.0, 2.89, 17.08], [3.75, 3.61, 17.08], [3.66, 3.63, 20.38], [4.91, 2.91, 20.38], [4.82, 2.94, 23.79], [3.56, 3.66, 23.74], [2.52, 5.78, 7.15], [3.77, 5.06, 7.15], [3.74, 5.05, 10.48], [2.49, 5.77, 10.48], [2.5, 5.78, 13.84], [3.75, 5.06, 13.84], [3.75, 5.06, 17.08], [2.5, 5.78, 17.08], [2.41, 5.8, 20.37], [3.66, 5.08, 20.37], [3.57, 5.07, 23.7], [2.33, 5.84, 23.59], [1.27, 7.95, 7.15], [2.52, 7.22, 7.15], [2.49, 7.21, 10.48], [1.24, 7.94, 10.48], [1.25, 7.95, 13.84], [2.5, 7.22, 13.84], [2.5, 7.22, 17.08], [1.25, 7.95, 17.08], [1.16, 7.97, 20.37], [2.41, 7.24, 20.37], [2.34, 7.3, 23.55], [1.05, 8.0, 23.63], [3.77, 7.95, 7.15], [0.02, 7.22, 7.15], [5.0, 7.21, 10.48], [3.74, 7.94, 10.48], [3.75, 7.95, 13.84], [5.0, 7.22, 13.84], [5.0, 7.22, 17.08], [3.75, 7.95, 17.08], [3.66, 7.97, 20.37], [4.91, 7.24, 20.37], [4.79, 7.29, 23.55], [3.56, 8.01, 23.54], [1.19, 4.29, 46.31], [0.08, 7.94, 46.07], [2.08, 6.09, 46.49], [4.58, 5.45, 46.15], [2.89, 3.42, 46.43], [0.23, 2.52, 46.16], [3.03, 0.82, 46.16], [0.79, 6.6, 45.05], [3.61, 2.21, 45.09], [1.86, 5.17, 43.91], [4.28, 6.68, 43.81], [1.78, 8.0, 44.03], [4.35, 0.84, 43.88], [1.91, 2.17, 44.01], [4.34, 3.72, 43.93], [3.51, 5.15, 42.83], [1.04, 0.79, 42.87], [2.68, 0.79, 41.75], [0.17, 8.06, 41.76], [2.73, 6.58, 41.75], [0.18, 5.13, 41.75], [2.67, 3.72, 41.76], [0.22, 2.25, 41.75], [3.53, 8.03, 40.66], [1.03, 3.7, 40.66], [4.37, 6.61, 39.56], [1.88, 8.01, 39.56], [4.33, 0.82, 39.57], [1.86, 2.27, 39.56], [4.39, 3.67, 39.56], [1.83, 5.15, 39.57], [1.03, 6.59, 38.47], [3.53, 2.25, 38.47], [0.18, 2.24, 37.38], [2.67, 0.83, 37.38], [0.22, 8.02, 37.37], [2.68, 6.57, 37.38], [0.17, 5.17, 37.38], [2.73, 3.69, 37.37], [1.03, 0.81, 36.29], [3.53, 5.14, 36.29], [1.86, 8.05, 35.19], [4.39, 0.79, 35.19], [1.83, 2.26, 35.2], [4.37, 3.72, 35.19], [1.88, 5.12, 35.19], [4.33, 6.6, 35.2], [3.53, 8.03, 34.1], [1.03, 3.7, 34.1], [2.68, 3.68, 33.0], [0.17, 2.28, 33.01], [2.73, 0.8, 33.0], [0.18, 8.02, 33.0], [2.67, 6.61, 33.01], [0.22, 5.14, 33.0], [3.53, 2.25, 31.91], [1.03, 6.59, 31.91], [4.39, 0.85, 30.8], [1.87, 2.24, 30.82], [4.34, 3.67, 30.8], [1.86, 5.15, 30.84], [4.37, 6.56, 30.83], [1.83, 8.07, 30.85], [1.05, 0.82, 29.71], [3.52, 5.13, 29.75], [0.15, 5.09, 28.66], [2.66, 3.71, 28.67], [0.26, 2.2, 28.51], [2.71, 0.79, 28.62], [0.22, 8.06, 28.62], [2.72, 6.63, 28.73], [1.03, 3.71, 27.49], [3.56, 8.03, 27.56], [1.9, 2.55, 26.26], [4.58, 3.76, 26.27], [1.81, 5.21, 26.55], [4.35, 6.62, 26.5], [1.94, 8.0, 26.48], [4.29, 0.56, 26.26], [1.05, 6.62, 25.35]], "largest_force_eV_per_A": 0.195}, "notes_on_the_results": {"warnings": ["Alone, the slab of RhF₃ has states deep in its gap, as a face that isn't fully reconstructed does. Its bare levels, the dipole and the work may therefore be far from a real surface's, and so may the line-up where the crystals hardly bond.", "The joined cell has next to no gap in r²SCAN, so the offsets depend on how the states there are filled."]}, "run_times": ["structure search with the learned potential PET-MAD and D3 (176 atoms): 554 s on 16 vCPUs (AMD EPYC).", "r²SCAN+rVV10 potentials and edges of a bulk crystal in our DFT code, 2 runs (4 to 8 atoms): 3 to 4 s each on 16 vCPUs (AMD EPYC).", "HSE06 band edges of a bulk crystal in our DFT code, 2 runs (4 to 8 atoms): 4 to 6 s each on 16 vCPUs (AMD EPYC).", "r²SCAN+rVV10 relaxation of a slab in our DFT code, 3 runs (80 to 176 atoms): 27 to 936 s each on 16 vCPUs (AMD EPYC, Intel Xeon).", "r²SCAN+rVV10 single point of a slab in our DFT code, 3 runs (80 to 176 atoms): 28 to 148 s each on 16 vCPUs (AMD EPYC, Intel Xeon)."]}